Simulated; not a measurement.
{"property": "local vibrational modes of a defect", "host": "SiGe, ordered as zinc blende (the real alloy is random)", "formula": "SiGe", "defect": "an interstitial C", "symbol": "C_i", "charge": "0", "space_group_of_the_host": "F-43m", "series": ["Local modes of an interstitial atom in SiGe, ordered as zinc blende (the real alloy is random)", "Local modes of C_i in SiGe, ordered as zinc blende (the real alloy is random), by charge", "Local modes of C_i(0) across hosts"], "method": "Every value is calculated by DFT, and not measured, in the plane-wave PAW program VASP 6.6.1, and is in the meta-GGA r²SCAN unless it's under another method's name. The cell has 64 sites, on the lattice of r²SCAN in our DFT code, with a shifted 2×2×2 k-mesh, a cutoff of 500 eV and the PAW files C_GW_new, Ge_d and Si. Each run began with a rough one in PBEsol. The form and spin that it starts from were the lowest at this charge in HSE06, in a search of many sites, shapes and spins in our DFT code, in which this charge is stable for some Fermi levels. That leaves out states whose carrier spreads into the host's bands. Such a search misses a lower form in about 4% of cases. r²SCAN relaxed that start, and moved the light atom (C#1) by ±0.02 Å along three axes. The other force constants began as the perfect supercell's in r²SCAN, with guessed springs for new bonds. Those that a local mode needs were then calculated, by further moves along it, until at least 95% of it lay along calculated moves. That analysis is by our own code. To compare methods, r²SCAN, the screened hybrid HSE06 and the GGAs PBEsol and RPBE were each set to relax the defect in a cell of 64 sites with one k-point, and to move it there along the highest of those modes, up to three (only the highest of a degenerate set), allowing for a small change in their shape. All keep that one lattice. Each method's own would change its values. There is no dispersion term, spin–orbit coupling, temperature or zero-point expansion of the lattice.", "lab_check": "For modes of heavier atoms, r²SCAN passed a check against 45 measured lines in semiconductors, with none in an oxide. It found no mode for one. Its harmonic values of the rest were 2.0% off on average and 9% at worst, and its changes between defects in one host were 8% off, with the right sign in 269 of the 270 that were over 3%. HSE06 was about 2% off, and PBEsol and RPBE 3 to 4% too low. Over both H and heavier atoms, 45 isotope shifts were 4.6% off. Most of the measured lines were read in abstracts, reviews and tables, and no mode in a gap of the host's bands was among them.", "known_error": "No larger cell was tried in this host. In silicon, a cell of this size with this k-mesh mostly gave wavenumbers up to 3% lower than one of 216 sites, and another structure for H beside Pt or Ag. Harder PAW files at 950 eV changed 115 defects' modes by 0.5% on average and 7% at most. Moving every atom changed three defects' by at most 0.2%. A mode near a band's edge can count as local in one cell and not in another, and one can be missed if it's weakly localised, above all in a gap, or if it lies mostly on a displaced neighbour. Under 1,000 cm⁻¹ HSE06's values, which come from its forces, are now and then rough. ", "definitions": "A local mode here lies outside the perfect crystal's phonon bands (over 1% above their top, or in a gap and 2.5% clear of them), and has at least 30% of its kinetic energy on the light atoms and their neighbours. The defect's other atoms may have modes of their own, which are given apart, and only where they were calculated and lie over 2% above the bands. The point group is that of the atoms within about 3 Å of the defect, to 0.05 Å. Modes that it makes degenerate are given as one, at their mean, since the cell's shape and its k-points can split them, and can lower the point group too. Wavenumbers are harmonic unless they're called anharmonic, and are for each element's commonest isotope. Whether a mode shows in infrared absorption or Raman scattering isn't calculated. A light atom's force constants and own wavenumbers are with every other atom held, along its three principal axes, and aren't lines of a spectrum. Its quartiles are those of the wavenumbers among which its kinetic energy along that axis is shared once all atoms move. Inside the host's bands these are rough, since they rest mostly on the perfect crystal's force constants, and are no sharp lines. A small v is a vacancy.", "notes": ["The perfect host's force constants were calculated with the PAW file Ge_d_GW in place of Ge_d."], "structure_in_r²SCAN": {"shape": "One C lies between the sites, with 2 Si at 1.79 Å and 1 Ge at 1.84 Å.", "point_group": "C2v", "atoms_Å": {"C#1": "0.000 0.000 0.000", "Si#2": "0.504 -1.212 -1.220", "Si#3": "0.505 1.221 1.211", "Ge#4": "-1.837 0.007 -0.005"}, "largest_force_left_eV/Å": 0.008}, "electrons_in_r²SCAN": {"net_spin_μB": 0, "least_gap_within_one_spin_at_the_k_point_eV": 0.38, "energies_of_other_net_spins_above_it_unrelaxed_with_64_sites_and_one_k_point_eV": {"2 μB": 0.37}}, "top_of_the_host's_phonon_bands_in_r²SCAN": "416 cm⁻¹, from the force constants of a perfect cell of 216 sites.", "local_modes": [{"r²SCAN_wavenumber_cm⁻¹": 980, "degeneracy": 1, "lies": "136% above the host's phonon bands", "shares_of_its_kinetic_energy": {"C#1": 0.83, "Si#2": 0.09, "Si#3": 0.09}, "moves_for_a_longest_of_1": {"C#1": "0.00 0.71 0.71", "Si#2": "0.06 -0.14 -0.14", "Si#3": "-0.06 -0.14 -0.14"}, "changes_of_bonds_with_those_moves": {"C#1–Si#3": -1.17, "C#1–Si#2": 1.17}, "direction_of_C#1's_move": "0° from a ⟨110⟩ direction", "isotopes_in_r²SCAN": [{"change": "¹³C in place of ¹²C at C#1", "wavenumber_cm⁻¹": 948, "shift_cm⁻¹": -31.7}], "by_method_with_64_sites_and_one_k_point_cm⁻¹": {"r²SCAN": 1004, "HSE06": 1005, "PBEsol": 991, "RPBE": 992}, "methods'_range_as_%_of_their_mean": 1.4}, {"r²SCAN_wavenumber_cm⁻¹": 788, "degeneracy": 1, "lies": "89% above the host's phonon bands", "motion": "It mainly stretches Ge#4–C#1.", "shares_of_its_kinetic_energy": {"C#1": 0.88, "Ge#4": 0.09}, "moves_for_a_longest_of_1": {"C#1": "1.00 0.00 0.00", "Si#2": "-0.04 0.06 0.06", "Si#3": "-0.04 -0.06 -0.06", "Ge#4": "-0.13 0.00 0.00"}, "changes_of_bonds_with_those_moves": {"C#1–Si#3": -0.37, "C#1–Si#2": -0.37, "C#1–Ge#4": 1.13}, "direction_of_C#1's_move": "0° from a ⟨100⟩ direction", "isotopes_in_r²SCAN": [{"change": "¹³C in place of ¹²C at C#1", "wavenumber_cm⁻¹": 761, "shift_cm⁻¹": -27.1}], "by_method_with_64_sites_and_one_k_point_cm⁻¹": {"r²SCAN": 772, "HSE06": 791, "PBEsol": 735, "RPBE": 737}, "methods'_range_as_%_of_their_mean": 7.3}, {"r²SCAN_wavenumber_cm⁻¹": 479, "degeneracy": 1, "lies": "15% above the host's phonon bands", "motion": "It's mostly a motion of other atoms, with under a tenth of its kinetic energy on C#1.", "shares_of_its_kinetic_energy": {"Si#3": 0.44, "Si#2": 0.44, "Ge#4": 0.07}, "moves_for_a_longest_of_1": {"C#1": "0.24 -0.01 0.01", "Si#2": "0.36 -0.65 -0.66", "Si#3": "0.38 0.65 0.65", "Ge#4": "-0.24 0.00 0.00"}, "changes_of_bonds_with_those_moves": {"C#1–Si#3": 0.93, "C#1–Si#2": 0.93, "C#1–Ge#4": 0.48}, "by_method_with_64_sites_and_one_k_point_cm⁻¹": {"r²SCAN": 484, "HSE06": 488, "PBEsol": 471, "RPBE": 476}, "methods'_range_as_%_of_their_mean": 3.7}], "light_atoms_in_r²SCAN": [{"atom": "C#1", "neighbours_Å": {"Si#3": 1.792, "Si#2": 1.792, "Ge#4": 1.837}, "principal_axes": [{"axis": "0.00 -0.71 -0.71", "force_constant_eV/Å²": 35.4, "own_wavenumber_cm⁻¹": 895, "quartiles_cm⁻¹": [980, 980, 980]}, {"axis": "1.00 0.00 0.00", "force_constant_eV/Å²": 24.3, "own_wavenumber_cm⁻¹": 742, "quartiles_cm⁻¹": [790, 790, 790]}, {"axis": "0.00 -0.71 0.71", "force_constant_eV/Å²": 1.04, "own_wavenumber_cm⁻¹": 153, "quartiles_cm⁻¹": [60, 160, 160]}]}], "bonds_by_method_with_64_sites_and_one_k_point_Å": {"mean from C#1 to Si#3 and Si#2": {"r²SCAN": 1.785, "HSE06": 1.786, "PBEsol": 1.792, "RPBE": 1.792}}, "host_crystal": {"primitive_cell_Å": ["2.7734 -2.7734 0.0000", "-2.7734 0.0000 -2.7734", "2.7734 2.7734 0.0000"], "supercell_matrices": {"64 sites": [[2, 4, 2], [2, 0, 2], [2, 0, -2]]}}, "run_times": ["r²SCAN relaxation, force constants and local modes, in VASP, in the small cell, on a 2×2×2 k-mesh (65 atoms): 4,460 s on 32 vCPUs (AMD EPYC).", "r²SCAN relaxation and displacements, in VASP, in the small cell (65 atoms): 746 s on 16 vCPUs (AMD EPYC).", "HSE06 relaxation and displacements, in VASP, in the small cell (65 atoms): 1,307 s on 32 vCPUs (Intel Xeon).", "PBEsol relaxation and displacements, in VASP, in the small cell (65 atoms): 582 s on 16 vCPUs (Intel Xeon).", "RPBE relaxation and displacements, in VASP, in the small cell (65 atoms): 577 s on 16 vCPUs (AMD EPYC).", "r²SCAN single point at another spin, in VASP, in the small cell (65 atoms): 200 s on 16 vCPUs (AMD EPYC)."]}